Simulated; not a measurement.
{"formula": "LuO(IO3)", "space_group": "Pca2_1", "property": "Bader charges", "method": {"name": "r²SCAN+rVV10, with Bader's analysis of the density", "program": "our DFT code", "known_error": "In our tests on over 100 crystals, our DFT code's and VASP's mean charges of an element differed by 0.01 e in the median, and by about 0.3 e at most, in perchlorates, where our DFT code's match a calculation with all the electrons."}, "notes": ["Sites are numbered by element in the order of the structure's list, and are given only where an element's atoms differ by 0.05 e or more.", "A Bader charge is not an oxidation state: in a salt it's usually smaller, and in an alloy it also counts how the atoms share the space.", "Our own script averages the atoms' charges, and gives any maximum of the density on a bond between two like atoms of a non-metal or metalloid to those atoms.", "The values leave out spin–orbit coupling.", "The remaining notes are on the crystal's structure and ground state.", "The gap in r²SCAN+rVV10 is typically 20 to 30% too narrow, by our tests.", "With spin–orbit coupling a gap in r²SCAN+rVV10 is usually too narrow, so it needn't be nearer the real one than the gap without."], "caution": "The crystal's structure or ground state is in some doubt; see the notes after the results.", "structure": {"cell": {"a": 5.524, "b": 10.749, "c": 5.407}, "sites": [["Lu", "4a", 0.0183, 0.0963, 0], ["I", "4a", 0.0099, 0.3562, 0.4753], ["O", "4a", 0.1194, 0.72, 0.6968], ["O", "4a", 0.1274, 0.2093, 0.5967], ["O", "4a", 0.2309, 0.4306, 0.8208], ["O", "4a", 0.2446, 0.9861, 0.2502]], "relaxed_in": "r²SCAN+rVV10", "starting_structure": "a guess, made by putting other elements into another crystal's structure, and relaxing or resizing it with learned potentials"}, "values": {"mean_charges_e": {"Lu": 2.23, "I": 2.73, "O": -1.24}, "charges_of_unlike_sites_e": {"O1": -1.21, "O2": -1.21, "O3": -1.15, "O4": -1.4}, "mean_basin_volumes_Å3": {"Lu": 12.0, "I": 14.7, "O": 13.4}}, "ground_state": {"method": "r²SCAN+rVV10", "program": "our DFT code", "energy_above_hull_meV_per_atom": 0, "magnetic_order": "none"}, "notes_on_the_results": {"notes": ["The remaining notes are on the crystal's structure and ground state.", "The ground state's band edges weren't searched for again with spin–orbit coupling, so its gap with that may be too wide."]}, "run_times": {"this_property": ["Our DFT code, r²SCAN+rVV10 single point with Bader charges (24 atoms, 144 k-points): 43 s on 16 vCPUs (Intel Xeon)."]}}